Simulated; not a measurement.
{"material": "Pm-3m TbHg(111) on P-42₁m BaTe₃(100)", "family": "metals on semiconductors and insulators", "design": {"substrate": "BaTe3", "film": "TbHg", "fit": 1}, "method": "One abrupt interface between two stoichiometric slabs in vacuum, at 0 K, with the film strained to the substrate. Indices are on the axes of each space group's standard setting. Each crystal was relaxed beforehand in r²SCAN+rVV10 in VASP. The learned potential PET-MAD ranked its faces and endings, and with D3 chose the arrangement, and but for magnetic metals and some other magnets set the film's thinning and inner displacements and each slab's far face, which DFT holds as they are. r²SCAN+rVV10 in our DFT code (PAW, 480 eV, dipole correction) relaxed up to 6 Å on each side of the interface, and the same atoms of each slab alone, for up to three pairs of endings. The values are those of the pair with the highest work of separation less the cost of its two cuts, which is the potential's less what the bare slabs gain in DFT. Band edges are those of the unstrained bulk crystals in HSE06, plus any spin–orbit shift from r²SCAN in VASP, lined up by the atoms' potentials in each slab's middle, and followed to the interface along any field there.", "check_against_measurements": {"summary": "The barriers were compared with published measurements on 249 pairs, whatever face was measured and with a pair's two barriers related by its measured gap, and were 0.45 eV off for electrons and 0.53 for holes (root mean square), with the largest misses on wide gaps. Their differences between two substrates under one metal beat predicting none, though for electrons only narrowly without the gaps of over 5 eV, but those between two metals on one substrate didn't: they were 0.44 eV off against 0.38, though 70% of those measured at 0.2 eV or more had the right sign. The works were compared with those of 62 pairs, mostly from liquid drops on ceramics or glass and then raised by 28% (the median by which the solid metals' calculated surface energies exceed their liquids' measured surface tensions), and were 0.76 J/m² too high on average, most of all on nitrides, SiC and diamond, and their differences were worse than predicting none (1.04 against 0.54 J/m²). The dipole is unchecked. Where two metals' barriers were calculated to differ by 0.65 eV or more, the measured difference was typically a third of that, so a ranking of metals is the calculation's, and may not hold in real contacts. The 25 electron barriers that were calculated at 0.6 eV or less, with 1.5 eV or more for holes, were 0.5 eV too low on average. About a fifth of the library was added after this comparison: most of its magnets, ordered alloys and semimetals, every crystal of over 24 atoms, and those with Pr, Nd or a noble gas. Eleven electron barriers with those metals, seven of them Cr's, were then 0.77 eV off, or 0.43 without Cr on BN, which was 2.2 eV too low. Three more were stopped unfinished.", "properties": {"electron barrier": {"bar": "missed, with an error in a change of substrate of 0.63 eV, against a bar of 0.40 and 1.31 for predicting no change", "least_change_taken_as_resolved": "0.65 eV"}, "hole barrier": {"bar": "missed, with an error in a change of substrate of 0.80 eV, against a bar of 0.40 and 1.71 for predicting no change", "least_change_taken_as_resolved": "0.8 eV"}}, "failed": {"a barrier's change between two metals on one substrate": "an error of 0.44 eV, against a bar of 0.40 and 0.38 for predicting no change", "work of separation": "an error in a change of 1.04 J/m², against a bar of 0.45 and 0.54 for predicting no change"}}, "known_limit": "Against measurements of liquid metals on crystals with a gap, this method's works of separation did worse than predicting no change. They are those of ideal, clean faces, and can be many times the measured ones, above all on diamond, SiC and nitrides. Where our DFT code holds a lanthanide's 4f shell in the core, it uses pslibrary's PAW files with an added f projector. That projector was set by agreement with VASP, so a repeat in VASP isn't wholly independent.", "warnings": ["The 4f electrons of Tb are held in the core, as for a trivalent atom, by pslibrary's PAW files with an added f projector that was set by agreement with VASP.", "Nothing tests how far the two crystals would react in time, or whether this interface could be grown. Other faces, endings or oxygen contents can give very different values."], "caution": "Some of these results are doubtful; see the notes after them.", "substrate": {"formula": "BaTe3", "space_group": "P-42_1m", "lattice_lengths_A": [7.971, 7.971, 4.426], "face": "(100)", "cells_in_the_ending": 1, "outer_planes_before_relaxing": "Te, BaTe at 1.6 Å", "on_the_relaxed_bare_face": "each element's outermost atom lies at a depth of 0.0 Å for Te and 2.0 Å for Ba", "hse06_gap_eV": 1.38, "r2scan_rvv10_gap_without_spin_orbit_coupling_eV": 1.07, "spin_orbit_coupling_included": true, "bare_ionisation_energy_eV": 5.69, "bare_electron_affinity_eV": 4.3}, "film": {"formula": "TbHg", "space_group": "Pm-3m", "lattice_lengths_A": [3.695, 3.695, 3.695], "face": "(111)", "cells_in_the_ending": 1, "outer_planes_before_relaxing": "Tb, Hg at 1.1 Å, Tb at 2.1 Å", "on_the_relaxed_bare_face": "each element's outermost atom lies at a depth of 0.0 Å for Tb and 0.7 Å for Hg", "note": "The lattice lengths are the unstrained crystal's, and the bare levels the strained film's.", "bare_work_function_eV": 2.78}, "fit": "3 cells of TbHg(111) on 2 of BaTe₃(100), with [11-2] along [001], in 70.6 Å² and 84 atoms; the film is strained by +1.7% and −2.2% in the plane and +0.4% along its normal", "values": {"electron_barrier_eV": -0.0, "hole_barrier_eV": 1.38, "work_of_separation_J_per_m2": 3.05, "shortest_distance_across_A": 2.92, "interface_dipole_eV": -1.52}, "standard_errors": {"electron_barrier_eV": 0.2, "hole_barrier_eV": 0.2, "interface_dipole_eV": 0.2}, "definitions": {"electron_barrier_eV": "The substrate's conduction edge less the Fermi level.", "hole_barrier_eV": "The Fermi level less the substrate's valence edge.", "work_of_separation_J_per_m2": "The energy to part the interface into two relaxed slabs, with the film still strained.", "shortest_distance_across_A": "The shortest distance between an atom of the substrate and one of the film.", "interface_dipole_eV": "How far joining raises the film's levels against the substrate's, from where a common vacuum level puts them.", "standard_errors": "Rough allowances for tied endings, a field in a slab, charge in r²SCAN's bands or a semimetal's gap on the k-mesh. They aren't statistical, and leave out the method's own error."}, "search": ["the learned potential PET-MAD, with D3's dispersion, relaxed 32 placings of 2 pairs of endings, and has a work of separation of 3.20 J/m² for this one", "BaTe₃ ends, before relaxing and in one cell of its face, in Te, BaTe at 1.6 Å", "TbHg ends, before relaxing and in one cell of its face, in Tb, Hg at 1.1 Å, Tb at 2.1 Å", "the potential has no spin, and was given Y in place of Tb"], "other_endings": ["in the same DFT with TbHg ending in Hg, Tb at 1.1 Å, Hg at 2.1 Å, which ranks 1.32 J/m² behind: electron barrier 0.78 eV, hole barrier 0.60 eV, dipole −1.20 eV and work of separation 1.75 J/m², with a bare work function of 3.89 eV for TbHg and Hg–Te nearest across (its joined cell's furthest atom, of Te, moved 4.55 Å; less sure, for a rearranged joined cell and the start of a reaction or of mixing)"], "bonding": "shortest distance across 2.92 Å (Hg–Te, the film's atom first); contacts within 1.17 times their covalent radii and 0.7 Å of both atoms' shortest: Hg–Te 2.8 per nm² at 2.92–3.09 Å, Tb–Te 25.5 per nm² at 2.98–3.62 Å", "structure": {"cell_A": [[-8.853, 0.0, 0.0], [-4.426, -7.971, 0.0], [0.0, 0.0, 50.4]], "symbols": "Te Ba Te Te Te Ba Te Te Te Ba Te Te Te Ba Te Te Te Ba Te Te Te Ba Te Te Te Ba Te Te Te Ba Te Te Te Ba Te Te Te Ba Te Te Te Ba Te Te Te Ba Te Te Hg Tb Hg Tb Hg Tb Hg Tb Hg Tb Hg Tb Hg Tb Hg Tb Hg Tb Hg Tb Hg Tb Hg Tb Hg Tb Hg Tb Hg Tb Hg Tb Hg Tb Hg Tb", "substrate_atoms": 48, "positions_from_the_learned_potential_A": [[-6.67, -5.99, 6.95], [-8.85, -4.0, 8.95], [-4.92, -7.63, 8.39], [-6.6, -1.4, 10.01], [-6.63, -5.61, 11.08], [-4.43, 0.0, 12.63], [-8.32, -3.99, 12.63], [-6.66, -2.38, 14.23], [-6.62, -6.37, 15.01], [-8.85, -3.99, 16.61], [-0.54, 0.0, 16.61], [-6.62, -1.6, 18.21], [-6.66, -5.59, 19.0], [-4.43, 0.0, 20.6], [-8.32, -3.99, 20.6], [-6.66, -2.38, 22.2], [-6.62, -6.37, 22.98], [-8.85, -3.99, 24.58], [-0.54, 0.0, 24.58], [-6.52, -1.71, 26.29], [-6.65, -5.11, 27.33], [-8.81, -7.6, 28.0], [-8.91, -2.28, 30.5], [-4.58, -6.33, 30.99], [-11.1, -5.99, 6.95], [-4.42, -4.0, 8.95], [-9.35, -7.63, 8.39], [-2.17, -1.4, 10.01], [-11.06, -5.61, 11.08], [0.0, 0.0, 12.63], [-3.89, -3.99, 12.63], [-2.23, -2.38, 14.23], [-11.05, -6.37, 15.01], [-4.43, -3.99, 16.61], [-4.96, 0.0, 16.61], [-2.2, -1.6, 18.21], [-11.08, -5.59, 19.0], [0.0, 0.0, 20.6], [-3.89, -3.99, 20.6], [-2.23, -2.38, 22.2], [-11.05, -6.37, 22.98], [-4.43, -3.99, 24.58], [-4.96, 0.0, 24.58], [-2.14, -1.72, 26.26], [-11.09, -5.08, 27.59], [-4.41, -7.68, 27.92], [-4.39, -2.06, 30.5], [-8.64, -6.22, 31.3], [-4.44, -0.55, 43.45], [-10.29, -5.87, 42.56], [-7.32, -5.87, 41.62], [-4.35, -0.55, 40.44], [-10.24, -5.87, 39.37], [-7.28, -5.87, 38.33], [-4.33, -0.56, 37.26], [-10.31, -5.84, 36.29], [-7.38, -5.8, 35.34], [-4.04, -0.28, 33.9], [-10.66, -5.81, 33.41], [-6.56, -4.21, 30.13], [-8.87, -3.21, 43.45], [-1.44, -0.56, 42.56], [-7.32, -0.56, 41.62], [-8.78, -3.21, 40.44], [-1.39, -0.56, 39.37], [-7.28, -0.56, 38.33], [-8.75, -3.21, 37.26], [-1.31, -0.71, 36.14], [-7.19, -0.57, 34.98], [-8.53, -3.62, 33.51], [-1.08, -0.86, 33.22], [-6.84, -0.46, 31.78], [-4.44, -5.87, 43.45], [-5.86, -3.21, 42.56], [-2.9, -3.22, 41.62], [-4.35, -5.87, 40.44], [-5.82, -3.22, 39.37], [-2.85, -3.21, 38.33], [-4.33, -5.87, 37.26], [-5.74, -3.1, 36.16], [-2.83, -3.19, 34.81], [-4.69, -5.89, 34.0], [-5.57, -3.02, 33.2], [-11.14, -4.36, 30.43]], "relaxed_positions_A": [[-6.67, -5.99, 6.95], [-8.85, -4.0, 8.95], [-4.92, -7.63, 8.39], [-6.6, -1.4, 10.01], [-6.63, -5.61, 11.08], [-4.43, 0.0, 12.63], [-8.32, -3.99, 12.63], [-6.66, -2.38, 14.23], [-6.62, -6.37, 15.01], [-8.85, -3.99, 16.61], [-0.54, 0.0, 16.61], [-6.62, -1.6, 18.21], [-6.66, -5.59, 19.0], [-4.43, 0.0, 20.6], [-8.32, -3.99, 20.6], [-6.66, -2.38, 22.2], [-6.62, -6.37, 22.98], [-8.85, -3.99, 24.58], [-0.54, 0.0, 24.58], [-6.52, -1.7, 26.25], [-6.65, -5.08, 27.34], [-8.81, -7.58, 28.0], [-8.94, -2.25, 30.54], [-4.56, -6.31, 30.98], [-11.1, -5.99, 6.95], [-4.42, -4.0, 8.95], [-9.35, -7.63, 8.39], [-2.17, -1.4, 10.01], [-11.06, -5.61, 11.08], [0.0, 0.0, 12.63], [-3.89, -3.99, 12.63], [-2.23, -2.38, 14.23], [-11.05, -6.37, 15.01], [-4.43, -3.99, 16.61], [-4.96, 0.0, 16.61], [-2.2, -1.6, 18.21], [-11.08, -5.59, 19.0], [0.0, 0.0, 20.6], [-3.89, -3.99, 20.6], [-2.23, -2.38, 22.2], [-11.05, -6.37, 22.98], [-4.43, -3.99, 24.58], [-4.96, 0.0, 24.58], [-2.13, -1.72, 26.23], [-11.09, -5.08, 27.52], [-4.43, -7.66, 27.95], [-4.4, -2.08, 30.5], [-8.67, -6.27, 31.25], [-4.44, -0.54, 43.4], [-10.29, -5.86, 42.5], [-7.32, -5.86, 41.57], [-4.35, -0.54, 40.39], [-10.24, -5.86, 39.32], [-7.28, -5.86, 38.28], [-4.33, -0.54, 37.21], [-10.3, -5.85, 36.27], [-7.36, -5.82, 35.3], [-4.03, -0.29, 33.9], [-10.58, -5.79, 33.4], [-6.59, -4.2, 30.19], [-8.87, -3.2, 43.4], [-1.44, -0.54, 42.5], [-7.32, -0.55, 41.57], [-8.78, -3.2, 40.39], [-1.39, -0.55, 39.32], [-7.28, -0.54, 38.28], [-8.75, -3.2, 37.21], [-1.29, -0.65, 36.12], [-7.18, -0.57, 34.98], [-8.6, -3.53, 33.6], [-1.07, -0.75, 33.22], [-6.81, -0.43, 31.76], [-4.44, -5.85, 43.4], [-5.86, -3.2, 42.5], [-2.9, -3.2, 41.57], [-4.35, -5.85, 40.39], [-5.82, -3.2, 39.32], [-2.85, -3.2, 38.28], [-4.33, -5.86, 37.21], [-5.75, -3.11, 36.16], [-2.85, -3.17, 34.84], [-4.62, -5.79, 33.98], [-5.64, -2.99, 33.18], [-11.14, -4.36, 30.41]], "largest_force_eV_per_A": 0.022}, "notes_on_the_results": {"warnings": ["The Fermi level has reached r²SCAN's own conduction band, whose carriers hold it back, so the barriers are less sure. The edges are read just behind the relaxed atoms.", "A negative barrier's size isn't reliable, since the edges were corrected after the charge had settled, and the k-mesh misses the band's extremum. It means that there is little or no barrier, and that the other is about the gap.", "The joined cell has rearranged, moving an atom of Te in BaTe₃ by 4.7 Å and an atom of Tb in TbHg by 2.4 Å, and another search could end elsewhere.", "The crystals have begun to react or mix, and the values include that. These atoms have lost at least half of their shortest bonds to their own crystal, and are bonded to the other: 3 Te of BaTe₃ (from Te to Tb), 1 Te of BaTe₃ (from Te to Hg) and 2 Tb of TbHg (from Hg to Te).", "In the joined cell, through much of the slab of BaTe₃, some distances between neighbours have changed by about 0.5 Å beyond any strain, so it may no longer have the structure that is named.", "In the joined cell, through much of the slab of TbHg, some distances between neighbours have changed by about 0.4 Å beyond any strain, so it may no longer have the structure that is named."]}, "run_times": ["structure search with the learned potential PET-MAD and D3 (84 atoms): 233 s on 16 vCPUs (AMD EPYC).", "r²SCAN+rVV10 potentials and edges of a bulk crystal in our DFT code (8 atoms): 6 s on 16 vCPUs (AMD EPYC).", "HSE06 band edges of a bulk crystal in our DFT code (8 atoms): 32 s on 16 vCPUs (Intel Xeon).", "r²SCAN+rVV10 relaxation of a slab in our DFT code, 5 runs (36 to 84 atoms): 45 to 282 s each on 16 vCPUs (AMD EPYC).", "r²SCAN+rVV10 single point of a slab in our DFT code, 5 runs (36 to 84 atoms): 38 to 376 s each on 16 vCPUs (AMD EPYC)."]}